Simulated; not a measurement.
{"material": "amorphous Si₆₁Al₃₁Sc₈ oxide", "family": "silicate, aluminate and oxynitride glasses", "design": {"Al": 31, "Mg": 0, "Sr": 0, "La": 0, "Y": 0, "Sc": 8, "Ta": 0, "Ti": 0, "nitrogen": 0}, "nominal_atomic_percent": {"Si": 21.75, "Al": 11.05, "Sc": 2.85, "O": 64.35}, "method": "One small cell of this glass, which a learned potential quenched from the melt. r²SCAN in the DFT code relaxed the atoms without spin, in a cell whose volume the potential had set, and HSE06 was run on the result. A gap lies between a cell's highest filled and lowest empty levels at Γ, so tail and defect states count. The formation energy is from the elements' crystals and O₂ and N₂ molecules, with no correction. The quench is many orders of magnitude faster than any real melt's, and the glass has no hydrogen or pores, so a deposited film may be denser or lighter. This composition may crystallise or unmix when it is really melted.", "check_against_measurements": "None of these values has been checked against measurements.", "atoms_in_the_cell": {"Al": 8, "O": 51, "Sc": 2, "Si": 18}, "shows_crystalline_order": false, "formation_energy_ev_per_atom": -3.006, "r2scan_gap_ev": 3.19, "hse06_gap_ev": 4.624, "relaxation": {"converged": true, "steps": 7, "energy_change_ev": -0.138, "largest_force_left_ev_per_angstrom": 0.033}, "structure_from_the_learned_potential": {"cubic_cell_side_angstrom": 10.355, "positions_angstrom": {"Al": [[9.086, 0.406, 3.637], [1.854, 1.138, 8.435], [9.078, 4.339, 1.93], [2.927, 9.728, 5.847], [9.731, 9.89, 9.398], [6.307, 1.534, 2.881], [8.566, 5.278, 7.71], [2.834, 10.072, 3.117]], "O": [[0.58, 3.682, 9.51], [2.198, 0.58, 4.66], [1.444, 1.861, 6.901], [7.966, 1.784, 3.464], [3.442, 0.898, 1.992], [6.556, 1.387, 1.066], [9.291, 4.595, 6.169], [7.467, 4.868, 1.306], [1.395, 3.057, 4.571], [1.575, 8.593, 5.848], [6.316, 1.795, 9.003], [2.945, 1.606, 9.7], [1.839, 5.917, 10.142], [9.713, 7.847, 2.35], [9.684, 5.796, 8.906], [3.734, 5.501, 8.416], [1.342, 2.331, 1.275], [8.341, 9.269, 4.062], [1.864, 7.357, 8.077], [1.029, 5.546, 4.672], [3.246, 4.537, 3.456], [5.885, 0.158, 3.808], [6.177, 8.284, 5.482], [3.825, 7.665, 9.895], [7.579, 6.51, 7.062], [7.29, 2.313, 6.464], [0.241, 1.17, 9.423], [5.132, 5.518, 2.022], [7.514, 3.958, 8.541], [3.042, 4.487, 6.067], [10.231, 5.269, 1.158], [9.015, 6.791, 4.638], [3.853, 3.346, 1.131], [9.968, 1.267, 4.998], [3.837, 9.052, 4.195], [4.57, 10.234, 6.204], [9.176, 4.342, 3.676], [10.019, 0.158, 2.221], [6.3, 7.09, 0.24], [5.121, 3.57, 7.4], [5.574, 9.635, 10.064], [8.088, 10.334, 9.655], [5.146, 6.022, 6.279], [5.705, 7.926, 8.099], [7.221, 7.114, 2.744], [9.087, 2.83, 0.818], [0.227, 8.957, 0.184], [10.146, 9.172, 7.874], [5.563, 3.105, 3.065], [2.319, 9.923, 7.761], [1.773, 8.972, 2.373]], "Sc": [[8.555, 2.816, 5.092], [7.16, 3.198, 0.138]], "Si": [[4.256, 4.9, 7.024], [2.228, 4.44, 4.685], [6.517, 6.225, 1.602], [0.213, 2.454, 0.131], [6.518, 2.866, 7.725], [2.928, 1.995, 0.915], [8.545, 7.81, 3.457], [1.236, 8.675, 7.412], [0.375, 5.261, 9.995], [2.827, 6.643, 9.132], [5.277, 9.538, 4.915], [5.369, 8.066, 9.657], [1.176, 1.675, 5.343], [6.195, 7.21, 6.719], [0.295, 9.064, 1.775], [9.787, 5.413, 4.808], [4.444, 4.101, 2.463], [6.633, 0.469, 10.03]]}}, "structure_relaxed_by_dft": {"cubic_cell_side_angstrom": 10.355, "positions_angstrom": {"Al": [[9.079, 0.391, 3.622], [1.88, 1.14, 8.427], [9.078, 4.334, 1.943], [2.927, 9.709, 5.845], [9.716, 9.871, 9.369], [6.273, 1.535, 2.882], [8.578, 5.298, 7.717], [2.864, 10.074, 3.101]], "O": [[0.595, 3.677, 9.55], [2.195, 0.574, 4.66], [1.428, 1.874, 6.9], [7.948, 1.775, 3.469], [3.516, 0.935, 2.013], [6.552, 1.406, 1.041], [9.279, 4.585, 6.168], [7.466, 4.833, 1.259], [1.407, 3.062, 4.556], [1.58, 8.572, 5.846], [6.316, 1.813, 8.996], [2.959, 1.621, 9.71], [1.836, 5.92, 10.176], [9.772, 7.842, 2.377], [9.69, 5.798, 8.924], [3.72, 5.522, 8.439], [1.358, 2.282, 1.3], [8.335, 9.254, 4.045], [1.83, 7.364, 8.1], [1.022, 5.553, 4.682], [3.258, 4.554, 3.482], [5.881, 0.161, 3.821], [6.165, 8.284, 5.486], [3.805, 7.678, 9.915], [7.563, 6.507, 7.072], [7.255, 2.313, 6.431], [0.264, 1.147, 9.438], [5.138, 5.53, 2.026], [7.523, 3.941, 8.519], [3.013, 4.5, 6.096], [10.221, 5.277, 1.181], [9.014, 6.781, 4.643], [3.813, 3.392, 1.137], [9.973, 1.277, 4.977], [3.834, 9.057, 4.215], [4.572, 10.231, 6.225], [9.169, 4.319, 3.689], [9.986, 0.137, 2.198], [6.297, 7.089, 0.234], [5.114, 3.593, 7.396], [5.559, 9.63, 10.077], [8.077, 0.001, 9.661], [5.127, 6.04, 6.289], [5.68, 7.931, 8.097], [7.282, 7.07, 2.708], [9.118, 2.817, 0.843], [0.194, 8.923, 0.157], [10.127, 9.181, 7.836], [5.544, 3.111, 3.065], [2.317, 9.928, 7.745], [1.8, 9.03, 2.297]], "Sc": [[8.564, 2.786, 5.091], [7.255, 3.163, 0.099]], "Si": [[4.238, 4.928, 7.041], [2.221, 4.452, 4.698], [6.527, 6.21, 1.581], [0.249, 2.42, 0.142], [6.506, 2.867, 7.705], [2.954, 2.0, 0.929], [8.579, 7.8, 3.448], [1.23, 8.689, 7.403], [0.381, 5.255, 10.019], [2.803, 6.659, 9.152], [5.265, 9.545, 4.931], [5.349, 8.061, 9.659], [1.191, 1.671, 5.335], [6.184, 7.218, 6.719], [0.305, 9.067, 1.746], [9.779, 5.404, 4.812], [4.435, 4.119, 2.464], [6.613, 0.471, 10.016]]}}, "run_times": ["a learned potential's quench at 7 K/ps in LAMMPS, 4 melts to a run, 4 runs (401 atoms): 3,998 to 4,111 s each on 4 vCPUs (AMD EPYC).", "a learned potential's quench of 6 small cells in LAMMPS (81 atoms): 232 s on 4 vCPUs (AMD EPYC).", "r²SCAN relaxation, 6 runs (79 to 84 atoms): 29 to 94 s each on 16 vCPUs (AMD EPYC, Intel Xeon).", "r²SCAN single point, 6 runs (79 to 84 atoms): 7 to 27 s each on 16 vCPUs (AMD EPYC, Intel Xeon).", "HSE06 single point, 6 runs (79 to 84 atoms): 23 to 114 s each on 16 vCPUs (AMD EPYC, Intel Xeon)."]}